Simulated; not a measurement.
{"series": "Diffusion of Mg in place of Si, with one Si vacancy, along grain boundaries of WSi2 (C11b)", "what_changes": "the boundary", "about": "These values are gathered from the members' own records, and the series may have further members that aren't given here. A pair of members is compared in the methods that have both. The methods disagree on it if two put it in opposite orders, each by more than any stated margin, and it's otherwise too close to tell if one is within that margin. Signs are counted likewise. A percentage is null where the mean size is within the margin. Agreement between methods doesn't show that they're right.", "quantities": [{"quantity": "migration barrier in the easiest direction, in eV", "methods_and_checks": ["r²SCAN forms and saddles in the DFT code, from a learned potential's search, with the other methods as single points on those structures, scaled to their own lattices. They're at 0 K, with one defect in a small periodic cell. Each migration barrier counts from the lowest state in its own cell, so a boundary that binds the mover can have a higher one than the crystal and still carry more. A migration barrier leaves out the cost of forming the defect. Antisites weren't sought beside a guest, while one of the host's own defects stands for any small group that was found with that atom less or more. Too few measurements could be compared to pass or fail our migration barriers in conducting compounds. The mean error of r²SCAN was 1.56 eV for 3 loosely measured activation energies of guests in films of TiN (205% of their size, with all of ours too high). Such measurements disagree widely, and a film may have open gaps between its grains."], "members": [{"member": "(211) twin boundary", "r²SCAN": 2.16, "PBEsol": 2.01, "RPBE": 1.92}, {"member": "(112)[1-10] symmetric tilt boundary", "r²SCAN": 2.42, "PBEsol": 2.37, "RPBE": 2.24}, {"member": "(114)[1-10] symmetric tilt boundary", "r²SCAN": 2.58, "PBEsol": 2.54, "RPBE": 2.44}], "agreement": {"margin": 0.05, "all methods": {"on_each_member's_sign": {"agree": 3, "disagree": 0}, "on_each_pair's_order": {"agree": 3, "disagree": 0}}, "PBEsol against r²SCAN": {"on_each_member's_sign": {"agree": 3, "disagree": 0}, "on_each_pair's_order": {"agree": 3, "disagree": 0}, "mean_difference": -0.08, "mean_absolute_difference_as_percent_of_the_mean_size": 3.4, "mean_absolute_difference_in_changes_between_members_as_percent_of_their_mean_size": 26.2}, "RPBE against r²SCAN": {"on_each_member's_sign": {"agree": 3, "disagree": 0}, "on_each_pair's_order": {"agree": 3, "disagree": 0}, "mean_difference": -0.187, "mean_absolute_difference_as_percent_of_the_mean_size": 7.8, "mean_absolute_difference_in_changes_between_members_as_percent_of_their_mean_size": 23.8}}}, {"quantity": "segregation energy of the lowest state, in eV (negative where it's bound)", "methods_and_checks": [{"for": ["(211) twin boundary", "(114)[1-10] symmetric tilt boundary"], "about": "r²SCAN forms and saddles in the DFT code, from a learned potential's search, with the other methods as single points on those structures, scaled to their own lattices. They're at 0 K, with one defect in a small periodic cell. Each migration barrier counts from the lowest state in its own cell, so a boundary that binds the mover can have a higher one than the crystal and still carry more. A migration barrier leaves out the cost of forming the defect. Antisites weren't sought beside a guest, while one of the host's own defects stands for any small group that was found with that atom less or more. Too few measurements could be compared to pass or fail our migration barriers in conducting compounds. The mean error of r²SCAN was 1.56 eV for 3 loosely measured activation energies of guests in films of TiN (205% of their size, with all of ours too high). Such measurements disagree widely, and a film may have open gaps between its grains. The perfect crystal's energy, from which a segregation energy counts, is corrected to a cell of 432 sites, by a method's own change there, or else by that of r²SCAN (or RPBE, for RPBE+D4). In MoSi2 and WSi2 a defect's energy can converge slowly with the cell's size. So a weak binding's sign may differ at a lower coverage. "}, {"for": ["(112)[1-10] symmetric tilt boundary"], "about": "r²SCAN forms and saddles in the DFT code, from a learned potential's search, with the other methods as single points on those structures, scaled to their own lattices. They're at 0 K, with one defect in a small periodic cell. Each migration barrier counts from the lowest state in its own cell, so a boundary that binds the mover can have a higher one than the crystal and still carry more. A migration barrier leaves out the cost of forming the defect. Antisites weren't sought beside a guest, while one of the host's own defects stands for any small group that was found with that atom less or more. Too few measurements could be compared to pass or fail our migration barriers in conducting compounds. The mean error of r²SCAN was 1.56 eV for 3 loosely measured activation energies of guests in films of TiN (205% of their size, with all of ours too high). Such measurements disagree widely, and a film may have open gaps between its grains. In MoSi2 and WSi2 a defect's energy can converge slowly with the cell's size. So a weak binding's sign may differ at a lower coverage. For Si sites at this twin the two cells' errors mostly cancel, so the perfect crystal's usual cell is kept. "}], "members": [{"member": "(211) twin boundary", "r²SCAN": -1.56, "PBEsol": -1.39, "RPBE": -1.23}, {"member": "(112)[1-10] symmetric tilt boundary", "r²SCAN": -2.07, "PBEsol": -2.21, "RPBE": -1.94}, {"member": "(114)[1-10] symmetric tilt boundary", "r²SCAN": -3.02, "PBEsol": -2.99, "RPBE": -2.71}], "agreement": {"margin": 0.05, "all methods": {"on_each_member's_sign": {"agree": 3, "disagree": 0}, "on_each_pair's_order": {"agree": 3, "disagree": 0}}, "PBEsol against r²SCAN": {"on_each_member's_sign": {"agree": 3, "disagree": 0}, "on_each_pair's_order": {"agree": 3, "disagree": 0}, "mean_difference": 0.02, "mean_absolute_difference_as_percent_of_the_mean_size": 5.1, "mean_absolute_difference_in_changes_between_members_as_percent_of_their_mean_size": 21.2}, "RPBE against r²SCAN": {"on_each_member's_sign": {"agree": 3, "disagree": 0}, "on_each_pair's_order": {"agree": 3, "disagree": 0}, "mean_difference": 0.257, "mean_absolute_difference_as_percent_of_the_mean_size": 11.6, "mean_absolute_difference_in_changes_between_members_as_percent_of_their_mean_size": 13.7}}}, {"quantity": "migration barrier in the easiest direction less the perfect crystal's, in eV", "methods_and_checks": ["r²SCAN forms and saddles in the DFT code, from a learned potential's search, with the other methods as single points on those structures, scaled to their own lattices. They're at 0 K, with one defect in a small periodic cell. Each migration barrier counts from the lowest state in its own cell, so a boundary that binds the mover can have a higher one than the crystal and still carry more. A migration barrier leaves out the cost of forming the defect. Antisites weren't sought beside a guest, while one of the host's own defects stands for any small group that was found with that atom less or more. Too few measurements could be compared to pass or fail our migration barriers in conducting compounds. The mean error of r²SCAN was 1.56 eV for 3 loosely measured activation energies of guests in films of TiN (205% of their size, with all of ours too high). Such measurements disagree widely, and a film may have open gaps between its grains."], "members": [{"member": "(211) twin boundary", "r²SCAN": 1.32, "PBEsol": 1.19, "RPBE": 1.15}, {"member": "(112)[1-10] symmetric tilt boundary", "r²SCAN": 1.57, "PBEsol": 1.55, "RPBE": 1.46}, {"member": "(114)[1-10] symmetric tilt boundary", "r²SCAN": 1.73, "PBEsol": 1.71, "RPBE": 1.67}], "agreement": {"margin": 0.05, "all methods": {"on_each_member's_sign": {"agree": 3, "disagree": 0}, "on_each_pair's_order": {"agree": 3, "disagree": 0}}, "PBEsol against r²SCAN": {"on_each_member's_sign": {"agree": 3, "disagree": 0}, "on_each_pair's_order": {"agree": 3, "disagree": 0}, "mean_difference": -0.0567, "mean_absolute_difference_as_percent_of_the_mean_size": 3.7, "mean_absolute_difference_in_changes_between_members_as_percent_of_their_mean_size": 26.8}, "RPBE against r²SCAN": {"on_each_member's_sign": {"agree": 3, "disagree": 0}, "on_each_pair's_order": {"agree": 3, "disagree": 0}, "mean_difference": -0.113, "mean_absolute_difference_as_percent_of_the_mean_size": 7.4, "mean_absolute_difference_in_changes_between_members_as_percent_of_their_mean_size": 26.8}}}, {"quantity": "activation energy of that mover's dilute flux in the easiest direction less the perfect crystal's, in eV (with the segregation energy counted)", "methods_and_checks": [{"for": ["(112)[1-10] symmetric tilt boundary"], "about": "r²SCAN forms and saddles in the DFT code, from a learned potential's search, with the other methods as single points on those structures, scaled to their own lattices. They're at 0 K, with one defect in a small periodic cell. Each migration barrier counts from the lowest state in its own cell, so a boundary that binds the mover can have a higher one than the crystal and still carry more. A migration barrier leaves out the cost of forming the defect. Antisites weren't sought beside a guest, while one of the host's own defects stands for any small group that was found with that atom less or more. Too few measurements could be compared to pass or fail our migration barriers in conducting compounds. The mean error of r²SCAN was 1.56 eV for 3 loosely measured activation energies of guests in films of TiN (205% of their size, with all of ours too high). Such measurements disagree widely, and a film may have open gaps between its grains. In MoSi2 and WSi2 a defect's energy can converge slowly with the cell's size. So a weak binding's sign may differ at a lower coverage. For Si sites at this twin the two cells' errors mostly cancel, so the perfect crystal's usual cell is kept. "}, {"for": ["(114)[1-10] symmetric tilt boundary"], "about": "r²SCAN forms and saddles in the DFT code, from a learned potential's search, with the other methods as single points on those structures, scaled to their own lattices. They're at 0 K, with one defect in a small periodic cell. Each migration barrier counts from the lowest state in its own cell, so a boundary that binds the mover can have a higher one than the crystal and still carry more. A migration barrier leaves out the cost of forming the defect. Antisites weren't sought beside a guest, while one of the host's own defects stands for any small group that was found with that atom less or more. Too few measurements could be compared to pass or fail our migration barriers in conducting compounds. The mean error of r²SCAN was 1.56 eV for 3 loosely measured activation energies of guests in films of TiN (205% of their size, with all of ours too high). Such measurements disagree widely, and a film may have open gaps between its grains. The perfect crystal's energy, from which a segregation energy counts, is corrected to a cell of 432 sites, by a method's own change there, or else by that of r²SCAN (or RPBE, for RPBE+D4). In MoSi2 and WSi2 a defect's energy can converge slowly with the cell's size. So a weak binding's sign may differ at a lower coverage. "}], "members": [{"member": "(112)[1-10] symmetric tilt boundary", "r²SCAN": -0.5, "PBEsol": -0.66, "RPBE": -0.48}, {"member": "(114)[1-10] symmetric tilt boundary", "r²SCAN": -1.28, "PBEsol": -1.27, "RPBE": -1.04}], "agreement": {"margin": 0.05, "all methods": {"on_each_member's_sign": {"agree": 2, "disagree": 0}, "on_each_pair's_order": {"agree": 1, "disagree": 0}}, "PBEsol against r²SCAN": {"on_each_member's_sign": {"agree": 2, "disagree": 0}, "on_each_pair's_order": {"agree": 1, "disagree": 0}, "mean_difference": -0.075, "mean_absolute_difference_as_percent_of_the_mean_size": 9.6, "mean_absolute_difference_in_changes_between_members_as_percent_of_their_mean_size": 21.8}, "RPBE against r²SCAN": {"on_each_member's_sign": {"agree": 2, "disagree": 0}, "on_each_pair's_order": {"agree": 1, "disagree": 0}, "mean_difference": 0.13, "mean_absolute_difference_as_percent_of_the_mean_size": 14.6, "mean_absolute_difference_in_changes_between_members_as_percent_of_their_mean_size": 28.2}}}]}